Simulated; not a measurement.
{"material": "P6₃/mmc C(0001) on P3₁21 Te(10-10)", "family": "metals on semiconductors and insulators", "design": {"substrate": "Te", "film": "C P6_3/mmc", "fit": 1}, "method": "One abrupt interface between two stoichiometric slabs in vacuum, at 0 K, with the film strained to the substrate. Indices are on the axes of each space group's standard setting. Each crystal was relaxed beforehand in r²SCAN+rVV10 in VASP. The learned potential PET-MAD ranked its faces and endings, and with D3 chose the arrangement, and but for magnetic metals and some other magnets set the film's thinning and inner displacements and each slab's far face, which DFT holds as they are. r²SCAN+rVV10 in our DFT code (PAW, 480 eV, dipole correction) relaxed up to 6 Å on each side of the interface, and the same atoms of each slab alone, for up to three pairs of endings. The values are those of the pair with the highest work of separation less the cost of its two cuts, which is the potential's less what the bare slabs gain in DFT. Band edges are those of the unstrained bulk crystals in HSE06, plus any spin–orbit shift from r²SCAN in VASP, lined up by the atoms' potentials in each slab's middle, and followed to the interface along any field there.", "check_against_measurements": {"summary": "The barriers were compared with published measurements on 249 pairs, whatever face was measured and with a pair's two barriers related by its measured gap, and were 0.45 eV off for electrons and 0.53 for holes (root mean square), with the largest misses on wide gaps. Their differences between two substrates under one metal beat predicting none, though for electrons only narrowly without the gaps of over 5 eV, but those between two metals on one substrate didn't: they were 0.44 eV off against 0.38, though 70% of those measured at 0.2 eV or more had the right sign. The works were compared with those of 62 pairs, mostly from liquid drops on ceramics or glass and then raised by 28% (the median by which the solid metals' calculated surface energies exceed their liquids' measured surface tensions), and were 0.76 J/m² too high on average, most of all on nitrides, SiC and diamond, and their differences were worse than predicting none (1.04 against 0.54 J/m²). The dipole is unchecked. Where two metals' barriers were calculated to differ by 0.65 eV or more, the measured difference was typically a third of that, so a ranking of metals is the calculation's, and may not hold in real contacts. The 25 electron barriers that were calculated at 0.6 eV or less, with 1.5 eV or more for holes, were 0.5 eV too low on average. About a fifth of the library was added after this comparison: most of its magnets, ordered alloys and semimetals, every crystal of over 24 atoms, and those with Pr, Nd or a noble gas. Eleven electron barriers with those metals, seven of them Cr's, were then 0.77 eV off, or 0.43 without Cr on BN, which was 2.2 eV too low. Three more were stopped unfinished.", "properties": {"electron barrier": {"bar": "missed, with an error in a change of substrate of 0.63 eV, against a bar of 0.40 and 1.31 for predicting no change", "least_change_taken_as_resolved": "0.65 eV"}, "hole barrier": {"bar": "missed, with an error in a change of substrate of 0.80 eV, against a bar of 0.40 and 1.71 for predicting no change", "least_change_taken_as_resolved": "0.8 eV"}}, "failed": {"a barrier's change between two metals on one substrate": "an error of 0.44 eV, against a bar of 0.40 and 0.38 for predicting no change", "work of separation": "an error in a change of 1.04 J/m², against a bar of 0.45 and 0.54 for predicting no change"}}, "known_limit": "Against measurements of liquid metals on crystals with a gap, this method's works of separation did worse than predicting no change. They are those of ideal, clean faces, and can be many times the measured ones, above all on diamond, SiC and nitrides.", "warnings": ["Nothing tests how far the two crystals would react in time, or whether this interface could be grown. Other faces, endings or oxygen contents can give very different values."], "caution": "Some of these results are doubtful; see the notes after them.", "substrate": {"formula": "Te", "space_group": "P3_121", "lattice_lengths_A": [4.467, 4.467, 5.95], "face": "(10-10)", "cells_in_the_ending": 1, "outer_planes_before_relaxing": "Te, Te at 1.0 Å, Te at 2.1 Å", "hse06_gap_eV": 0.41, "r2scan_rvv10_gap_without_spin_orbit_coupling_eV": 0.34, "spin_orbit_coupling_included": true, "bare_ionisation_energy_eV": 4.71, "bare_electron_affinity_eV": 4.29}, "film": {"formula": "C", "space_group": "P6_3/mmc", "lattice_lengths_A": [2.456, 2.456, 6.64], "face": "(0001)", "cells_in_the_ending": 1, "outer_planes_before_relaxing": "C₂, C₂ at 3.3 Å", "note": "The lattice lengths are the unstrained crystal's, and the bare levels the strained film's.", "bare_work_function_eV": 4.35}, "fit": "15 cells of C(0001) on 3 of Te(10-10), with [1-210] along [1-21-3], in 79.7 Å² and 174 atoms; the film is strained by +3.9% and −2.1% in the plane and +0.3% along its normal", "values": {"electron_barrier_eV": 0.31, "hole_barrier_eV": 0.1, "work_of_separation_J_per_m2": 0.25, "shortest_distance_across_A": 3.53, "interface_dipole_eV": -0.25}, "standard_errors": {"electron_barrier_eV": 0.12, "hole_barrier_eV": 0.12, "interface_dipole_eV": 0.12}, "definitions": {"electron_barrier_eV": "The substrate's conduction edge less the Fermi level.", "hole_barrier_eV": "The Fermi level less the substrate's valence edge.", "work_of_separation_J_per_m2": "The energy to part the interface into two relaxed slabs, with the film still strained.", "shortest_distance_across_A": "The shortest distance between an atom of the substrate and one of the film.", "interface_dipole_eV": "How far joining raises the film's levels against the substrate's, from where a common vacuum level puts them.", "standard_errors": "Rough allowances for tied endings, a field in a slab, charge in r²SCAN's bands or a semimetal's gap on the k-mesh. They aren't statistical, and leave out the method's own error."}, "search": ["the learned potential PET-MAD, with D3's dispersion, relaxed 32 placings, and has a work of separation of 0.19 J/m² for this one", "Te ends, before relaxing and in one cell of its face, in Te, Te at 1.0 Å, Te at 2.1 Å", "C ends, before relaxing and in one cell of its face, in C₂, C₂ at 3.3 Å"], "other_endings": [], "bonding": "shortest distance across 3.53 Å (C–Te, the film's atom first); contacts within 1.17 times their covalent radii and 0.7 Å of both atoms' shortest: none", "structure": {"cell_A": [[4.467, 5.95, 0.0], [-8.933, 5.95, 0.0], [0.0, 0.0, 50.4]], "symbols": "Te Te Te Te Te Te Te Te Te Te Te Te Te Te Te Te Te Te Te Te Te Te Te Te Te Te Te Te Te Te Te Te Te Te Te Te Te Te Te Te Te Te Te Te Te Te Te Te Te Te Te Te Te Te C C C C C C C C C C C C C C C C C C C C C C C C C C C C C C C C C C C C C C C C C C C C C C C C C C C C C C C C C C C C C C C C C C C C C C C C C C C C C C C C C C C C C C C C C C C C C C C C C C C C C C C C C C C C C C C C C C C C C C C C", "substrate_atoms": 54, "positions_from_the_learned_potential_A": [[-1.72, 5.84, 7.52], [-3.4, 7.85, 8.43], [-1.65, 9.83, 9.54], [-3.89, 5.94, 11.44], [-1.18, 7.93, 12.45], [-3.87, 9.92, 13.48], [-1.64, 5.95, 15.29], [-3.42, 7.93, 16.32], [-1.64, 9.92, 17.34], [-3.87, 5.95, 19.16], [-1.18, 7.93, 20.19], [-3.87, 9.92, 21.21], [-1.64, 5.95, 23.03], [-3.42, 7.93, 24.05], [-1.66, 9.93, 25.07], [-3.91, 6.02, 26.94], [-1.2, 7.99, 28.05], [-3.96, 10.01, 28.93], [-6.18, 5.84, 7.52], [1.07, 1.9, 8.43], [2.82, 3.88, 9.54], [-8.36, 5.94, 11.44], [-5.65, 7.93, 12.45], [0.59, 3.97, 13.48], [-6.11, 5.95, 15.29], [1.05, 1.98, 16.32], [2.83, 3.97, 17.34], [-8.34, 5.95, 19.16], [-5.65, 7.93, 20.19], [0.59, 3.97, 21.21], [-6.11, 5.95, 23.03], [1.05, 1.98, 24.05], [2.81, 3.98, 25.07], [-8.36, 6.02, 26.94], [-5.65, 7.99, 28.06], [0.5, 4.08, 28.95], [2.75, 5.84, 7.52], [1.07, 7.85, 8.43], [-1.65, 3.88, 9.54], [0.57, 5.94, 11.44], [-1.18, 1.98, 12.45], [-3.87, 3.97, 13.48], [2.83, 5.95, 15.29], [1.05, 7.93, 16.32], [-1.64, 3.97, 17.34], [0.59, 5.95, 19.16], [-1.18, 1.98, 20.19], [-3.87, 3.97, 21.21], [2.83, 5.95, 23.03], [1.05, 7.93, 24.05], [-1.66, 3.98, 25.07], [0.57, 6.03, 26.94], [-1.17, 2.04, 28.07], [-3.98, 4.05, 28.94], [-4.03, 8.5, 42.88], [-5.33, 7.97, 42.88], [-3.95, 8.57, 39.33], [-4.14, 7.13, 39.33], [-4.06, 8.5, 35.84], [-5.35, 7.96, 35.84], [-4.04, 8.52, 32.38], [-4.24, 7.08, 32.37], [-6.41, 8.9, 42.88], [1.23, 2.41, 42.88], [-6.33, 8.97, 39.33], [-6.52, 7.52, 39.33], [-6.44, 8.9, 35.84], [1.2, 2.41, 35.84], [-6.43, 8.93, 32.38], [-6.62, 7.48, 32.37], [-0.75, 5.72, 42.88], [-2.05, 5.19, 42.88], [-0.67, 5.8, 39.33], [-0.86, 4.35, 39.33], [-0.79, 5.72, 35.83], [-2.08, 5.18, 35.84], [-0.77, 5.75, 32.38], [-0.96, 4.31, 32.38], [-3.14, 6.12, 42.88], [-4.43, 5.59, 42.88], [-3.05, 6.19, 39.33], [-3.25, 4.75, 39.33], [-3.17, 6.12, 35.84], [-4.46, 5.59, 35.84], [-3.15, 6.15, 32.38], [-3.34, 4.7, 32.39], [-5.52, 6.52, 42.88], [-6.81, 5.98, 42.88], [-5.44, 6.59, 39.33], [-5.63, 5.14, 39.33], [-5.55, 6.52, 35.84], [-6.84, 5.98, 35.84], [-5.53, 6.54, 32.38], [-5.72, 5.1, 32.38], [-7.9, 6.91, 42.88], [-0.26, 0.43, 42.88], [-7.82, 6.99, 39.33], [-8.01, 5.54, 39.33], [-7.93, 6.91, 35.84], [-0.29, 0.43, 35.84], [-7.91, 6.94, 32.37], [-8.11, 5.5, 32.38], [0.14, 3.34, 42.88], [-1.16, 2.81, 42.88], [0.22, 3.42, 39.33], [0.03, 1.97, 39.33], [0.11, 3.34, 35.84], [-1.19, 2.81, 35.83], [0.12, 3.38, 32.39], [-0.07, 1.93, 32.38], [-2.24, 3.74, 42.88], [-3.54, 3.21, 42.88], [-2.16, 3.81, 39.33], [-2.35, 2.37, 39.33], [-2.27, 3.74, 35.84], [-3.57, 3.2, 35.83], [-2.26, 3.77, 32.38], [-2.45, 2.33, 32.38], [-4.62, 4.14, 42.88], [-1.45, 9.55, 42.88], [-4.54, 4.21, 39.33], [-0.27, 8.71, 39.33], [-4.65, 4.14, 35.84], [-1.49, 9.55, 35.84], [-4.64, 4.17, 32.39], [-0.36, 8.67, 32.37], [-2.54, 10.48, 42.88], [-3.84, 9.95, 42.88], [-2.46, 10.56, 39.33], [-2.65, 9.11, 39.33], [-2.57, 10.49, 35.84], [-3.87, 9.95, 35.84], [-2.55, 10.51, 32.38], [-2.75, 9.06, 32.38], [-4.92, 10.88, 42.88], [2.71, 4.4, 42.88], [-4.84, 10.95, 39.33], [-5.03, 9.51, 39.33], [-4.96, 10.88, 35.84], [2.68, 4.39, 35.83], [-4.94, 10.91, 32.38], [-5.13, 9.46, 32.39], [-1.35, 1.36, 42.88], [1.82, 6.78, 42.88], [-1.27, 1.43, 39.33], [3.01, 5.94, 39.33], [-1.38, 1.36, 35.84], [1.79, 6.77, 35.85], [-1.36, 1.39, 32.37], [2.91, 5.89, 32.39], [0.74, 7.71, 42.88], [-0.56, 7.17, 42.88], [0.82, 7.78, 39.33], [0.62, 6.33, 39.33], [0.7, 7.7, 35.84], [-0.59, 7.17, 35.83], [0.72, 7.74, 32.37], [0.53, 6.29, 32.37], [-1.65, 8.1, 42.88], [-2.94, 7.57, 42.88], [-1.56, 8.18, 39.33], [-1.76, 6.73, 39.33], [-1.68, 8.1, 35.84], [-2.97, 7.57, 35.84], [-1.66, 8.13, 32.37], [-1.85, 6.68, 32.38], [1.63, 5.33, 42.88], [0.33, 4.79, 42.88], [1.71, 5.4, 39.33], [1.52, 3.95, 39.33], [1.6, 5.33, 35.84], [0.3, 4.8, 35.84], [1.61, 5.36, 32.38], [1.42, 3.91, 32.38]], "relaxed_positions_A": [[-1.72, 5.84, 7.52], [-3.4, 7.85, 8.43], [-1.65, 9.83, 9.54], [-3.89, 5.94, 11.44], [-1.18, 7.93, 12.45], [-3.87, 9.92, 13.48], [-1.64, 5.95, 15.29], [-3.42, 7.93, 16.32], [-1.64, 9.92, 17.34], [-3.87, 5.95, 19.16], [-1.18, 7.93, 20.19], [-3.87, 9.92, 21.21], [-1.64, 5.95, 23.03], [-3.42, 7.93, 24.05], [-1.64, 9.94, 25.06], [-3.93, 5.98, 26.88], [-1.33, 7.93, 27.9], [-4.04, 9.95, 28.84], [-6.18, 5.84, 7.52], [1.07, 1.9, 8.43], [2.82, 3.88, 9.54], [-8.36, 5.94, 11.44], [-5.65, 7.93, 12.45], [0.59, 3.97, 13.48], [-6.11, 5.95, 15.29], [1.05, 1.98, 16.32], [2.83, 3.97, 17.34], [-8.34, 5.95, 19.16], [-5.65, 7.93, 20.19], [0.59, 3.97, 21.21], [-6.11, 5.95, 23.03], [1.05, 1.98, 24.05], [2.83, 3.98, 25.06], [-8.39, 5.98, 26.9], [-5.8, 7.93, 27.91], [0.42, 4.02, 28.85], [2.75, 5.84, 7.52], [1.07, 7.85, 8.43], [-1.65, 3.88, 9.54], [0.57, 5.94, 11.44], [-1.18, 1.98, 12.45], [-3.87, 3.97, 13.48], [2.83, 5.95, 15.29], [1.05, 7.93, 16.32], [-1.64, 3.97, 17.34], [0.59, 5.95, 19.16], [-1.18, 1.98, 20.19], [-3.87, 3.97, 21.21], [2.83, 5.95, 23.03], [1.05, 7.93, 24.05], [-1.63, 3.98, 25.06], [0.54, 5.98, 26.88], [-1.33, 1.99, 27.91], [-4.05, 4.01, 28.83], [-4.14, 8.43, 42.61], [-5.43, 7.9, 42.61], [-4.05, 8.5, 39.06], [-4.25, 7.06, 39.06], [-4.09, 8.49, 35.69], [-5.39, 7.96, 35.7], [-4.05, 8.53, 32.3], [-4.24, 7.08, 32.29], [-6.52, 8.83, 42.61], [1.12, 2.34, 42.61], [-6.44, 8.9, 39.06], [-6.63, 7.45, 39.06], [-6.47, 8.89, 35.69], [1.17, 2.4, 35.7], [-6.43, 8.92, 32.3], [-6.62, 7.47, 32.3], [-0.86, 5.66, 42.61], [-2.16, 5.12, 42.61], [-0.78, 5.73, 39.06], [-0.97, 4.28, 39.06], [-0.81, 5.71, 35.7], [-2.11, 5.18, 35.7], [-0.78, 5.74, 32.29], [-0.97, 4.3, 32.31], [-3.24, 6.05, 42.61], [-4.54, 5.52, 42.61], [-3.16, 6.12, 39.06], [-3.35, 4.68, 39.06], [-3.19, 6.12, 35.7], [-4.49, 5.58, 35.7], [-3.16, 6.14, 32.3], [-3.35, 4.69, 32.31], [-5.62, 6.45, 42.61], [-6.92, 5.91, 42.61], [-5.54, 6.52, 39.06], [-5.73, 5.07, 39.06], [-5.57, 6.51, 35.7], [-6.87, 5.97, 35.7], [-5.54, 6.54, 32.29], [-5.73, 5.09, 32.31], [-8.01, 6.84, 42.61], [-0.37, 0.36, 42.61], [-7.92, 6.92, 39.06], [-8.12, 5.47, 39.06], [-7.95, 6.9, 35.7], [-0.32, 0.42, 35.7], [-7.92, 6.94, 32.3], [-8.11, 5.49, 32.3], [0.03, 3.27, 42.61], [-1.26, 2.74, 42.61], [0.12, 3.35, 39.06], [-0.08, 1.9, 39.06], [0.08, 3.33, 35.7], [-1.22, 2.8, 35.7], [0.12, 3.36, 32.31], [-0.08, 1.92, 32.3], [-2.35, 3.67, 42.61], [-3.65, 3.14, 42.61], [-2.27, 3.74, 39.06], [-2.46, 2.3, 39.06], [-2.3, 3.74, 35.7], [-3.6, 3.2, 35.7], [-2.26, 3.76, 32.31], [-2.45, 2.31, 32.3], [-4.73, 4.07, 42.61], [-1.56, 9.48, 42.61], [-4.65, 4.14, 39.06], [-0.37, 8.64, 39.06], [-4.68, 4.13, 35.7], [-1.51, 9.54, 35.7], [-4.65, 4.16, 32.32], [-0.37, 8.66, 32.3], [-2.65, 10.42, 42.61], [-3.94, 9.88, 42.61], [-2.56, 10.49, 39.06], [-2.76, 9.04, 39.06], [-2.59, 10.47, 35.7], [-3.9, 9.94, 35.7], [-2.56, 10.51, 32.31], [-2.75, 9.06, 32.29], [-5.03, 10.81, 42.61], [2.61, 4.33, 42.61], [-4.95, 10.88, 39.06], [-5.14, 9.44, 39.06], [-4.98, 10.88, 35.7], [2.65, 4.39, 35.7], [-4.94, 10.9, 32.3], [-5.14, 9.46, 32.3], [-1.46, 1.29, 42.61], [1.71, 6.71, 42.61], [-1.37, 1.36, 39.06], [2.9, 5.87, 39.06], [-1.41, 1.35, 35.7], [1.76, 6.77, 35.7], [-1.37, 1.38, 32.29], [2.91, 5.88, 32.3], [0.63, 7.64, 42.61], [-0.67, 7.1, 42.61], [0.71, 7.71, 39.06], [0.52, 6.26, 39.06], [0.68, 7.7, 35.7], [-0.62, 7.16, 35.7], [0.71, 7.73, 32.29], [0.52, 6.28, 32.29], [-1.75, 8.04, 42.61], [-3.05, 7.5, 42.61], [-1.67, 8.11, 39.06], [-1.86, 6.66, 39.06], [-1.7, 8.1, 35.7], [-3.0, 7.56, 35.7], [-1.67, 8.13, 32.3], [-1.86, 6.68, 32.29], [1.52, 5.26, 42.61], [0.23, 4.72, 42.61], [1.6, 5.33, 39.06], [1.41, 3.88, 39.06], [1.57, 5.32, 35.7], [0.28, 4.78, 35.7], [1.61, 5.35, 32.3], [1.42, 3.9, 32.31]], "largest_force_eV_per_A": 0.177}, "notes_on_the_results": {"warnings": ["C has few states at its Fermi level, which its faces, strain or doping can therefore move, and it's calculated without spin–orbit coupling. On this k-mesh its slab shows a gap of 0.25 eV, within which that level is unsure, and the standard errors allow half of it."]}, "run_times": ["structure search with the learned potential PET-MAD and D3 (174 atoms): 817 s on 16 vCPUs (AMD EPYC).", "r²SCAN+rVV10 potentials and edges of a bulk crystal in our DFT code (3 atoms): 4 s on 16 vCPUs (AMD EPYC).", "HSE06 band edges of a bulk crystal in our DFT code (3 atoms): 7 s on 16 vCPUs (AMD EPYC).", "r²SCAN+rVV10 relaxation of a slab in our DFT code, 3 runs (54 to 174 atoms): 48 to 548 s each on 16 vCPUs (AMD EPYC).", "r²SCAN+rVV10 single point of a slab in our DFT code (174 atoms): 433 s on 60 vCPUs (Intel Xeon).", "r²SCAN+rVV10 single point of a slab in our DFT code, 2 runs (54 to 120 atoms): 149 to 184 s each on 16 vCPUs (AMD EPYC)."]}